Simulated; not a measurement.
{"property": "local vibrational modes of a defect", "host": "4H-SiC", "formula": "SiC", "defect": "S on a site of Si", "symbol": "S_Si", "charge": "-1", "space_group_of_the_host": "P6_3mc", "series": ["Local modes of an atom on a site of Si in 4H-SiC", "Local modes of S_Si in 4H-SiC, by charge", "Local modes of S_Si(-1) across hosts"], "method": "Every value is calculated by DFT, and not measured, in the plane-wave PAW program VASP 6.6.1, and is in the meta-GGA r²SCAN unless it's under another method's name. The cell has 160 sites, on the lattice of r²SCAN in our DFT code, with one mean-value k-point, a cutoff of 500 eV and the PAW files C_GW_new, S_GW and Si. Its charge has a uniform background, and its forces no correction for that. Each run began with a rough one in PBEsol, from neutral atoms, whose mismatch in charge can set off a BRMIX warning there. The form and spin that it starts from were the lowest at this charge in HSE06, in a search of many sites, shapes and spins in our DFT code, in which this charge is stable for some Fermi levels. That leaves out states whose carrier spreads into the host's bands. Such a search misses a lower form in about 4% of cases. r²SCAN relaxed that start, and moved the light atom (S#1) by ±0.02 Å along three axes. The other force constants began as the perfect supercell's in r²SCAN, with guessed springs for new bonds. Those that a local mode needs were then calculated, by further moves along it, until at least 95% of it lay along calculated moves. That analysis is by our own code. To compare methods, r²SCAN, the screened hybrid HSE06 and the GGAs PBEsol and RPBE were each set to relax the defect in a cell of 96 sites with one k-point, and to move one light atom there along its stiffest axis. All keep that one lattice. Each method's own would change its values. There is no dispersion term, spin–orbit coupling, temperature or zero-point expansion of the lattice.", "lab_check": "For modes of heavier atoms, r²SCAN passed a check against 45 measured lines in semiconductors, with none in an oxide. It found no mode for one. Its harmonic values of the rest were 2.0% off on average and 9% at worst, and its changes between defects in one host were 8% off, with the right sign in 269 of the 270 that were over 3%. HSE06 was about 2% off, and PBEsol and RPBE 3 to 4% too low. Over both H and heavier atoms, 45 isotope shifts were 4.6% off. Most of the measured lines were read in abstracts, reviews and tables, and no mode in a gap of the host's bands was among them.", "known_error": "Most defects' modes in such crystals differ by under 3% between this cell and a smaller one. But among those for which the smaller was given up, as here, they differed by up to 15%, and no cell larger than this one was tried. Harder PAW files at 950 eV changed 115 defects' modes by 0.5% on average and 7% at most. Moving every atom changed three defects' by at most 0.2%. A mode near a band's edge can count as local in one cell and not in another, and one can be missed if it's weakly localised, above all in a gap, or if it lies mostly on a displaced neighbour. Under 1,000 cm⁻¹ HSE06's values, which come from its forces, are now and then rough. ", "definitions": "A local mode here lies outside the perfect crystal's phonon bands (over 1% above their top, or in a gap and 2.5% clear of them), and has at least 30% of its kinetic energy on the light atoms and their neighbours. The defect's other atoms may have modes of their own, which are given apart, and only where they were calculated and lie over 2% above the bands. The point group is that of the atoms within about 3 Å of the defect, to 0.05 Å. Modes that it makes degenerate are given as one, at their mean, since the cell's shape and its k-points can split them, and can lower the point group too. Wavenumbers are harmonic unless they're called anharmonic, and are for each element's commonest isotope. Whether a mode shows in infrared absorption or Raman scattering isn't calculated. A light atom's force constants and own wavenumbers are with every other atom held, along its three principal axes, and aren't lines of a spectrum. Its quartiles are those of the wavenumbers among which its kinetic energy along that axis is shared once all atoms move. Inside the host's bands these are rough, since they rest mostly on the perfect crystal's force constants, and are no sharp lines. A small v is a vacancy.", "notes": ["In the search this charge was stable over less than 0.15 eV of Fermi levels in HSE06, so it may not occur in equilibrium.", "A smaller cell, of 96 sites, was tried first and given up. A light atom's bond came out 1.8% off the search's."], "structure_in_r²SCAN": {"shape": "One S lies 0.57 Å from a 4-fold site of Si, with 3 C at 1.90 to 1.93 Å.", "point_group": "Cs", "atoms_Å": {"S#1": "0.000 0.000 0.000", "C#2": "0.458 0.266 1.820", "C#3": "-1.192 1.215 -0.863", "C#4": "0.460 -1.655 -0.870"}, "largest_force_left_eV/Å": 0.006}, "electrons_in_r²SCAN": {"net_spin_μB": 1, "moments_in_the_atoms'_spheres_μB": {"S#1": 0.14, "C#2": 0.11, "C#3": 0.12, "C#4": 0.13}, "least_gap_within_one_spin_at_the_k_point_eV": 1.03, "energies_of_other_net_spins_above_it_unrelaxed_with_96_sites_and_one_k_point_eV": {"3 μB": 1.67}}, "top_of_the_host's_phonon_bands_in_r²SCAN": "956 cm⁻¹, from the force constants of a perfect cell of 160 sites. Those lack the long-range field of the longest longitudinal optical waves, which may lie higher, or in a gap. Without that field a gap among the optical bands can also close, and a mode in it then isn't listed.", "local_modes": "In r²SCAN none was found about S#1, whose motion is shared among the host's own modes, or only weakly localised.", "light_atoms_in_r²SCAN": [{"atom": "S#1", "neighbours_Å": {"C#2": 1.896, "C#3": 1.909, "C#4": 1.926}, "principal_axes": [{"axis": "0.37 -0.09 0.92", "force_constant_eV/Å²": 15.9, "own_wavenumber_cm⁻¹": 368, "quartiles_cm⁻¹": [290, 330, 400]}, {"axis": "-0.44 0.86 0.26", "force_constant_eV/Å²": 14.5, "own_wavenumber_cm⁻¹": 351, "quartiles_cm⁻¹": [280, 300, 370]}, {"axis": "0.82 0.50 -0.28", "force_constant_eV/Å²": 11.6, "own_wavenumber_cm⁻¹": 315, "quartiles_cm⁻¹": [260, 280, 350]}]}], "own_wavenumber_of_S#1_along_its_stiffest_axis": {"by_method_with_96_sites_and_one_k_point_cm⁻¹": {"r²SCAN": 347, "HSE06": 360, "PBEsol": 377, "RPBE": 367}, "methods'_range_as_%_of_their_mean": 8.1}, "bonds_by_method_with_96_sites_and_one_k_point_Å": {"mean from S#1 to C#2, C#3 and C#4": {"r²SCAN": 1.91, "HSE06": 1.9, "PBEsol": 1.885, "RPBE": 1.898}}, "host_crystal": {"primitive_cell_Å": ["3.0779 0.0000 0.0000", "-1.5390 2.6655 0.0000", "0.0000 0.0000 10.0772"], "supercell_matrices": {"160 sites": [[0, 4, 0], [2, -1, -1], [-5, -2, 0]], "96 sites": [[4, 2, 0], [-2, 2, 0], [1, 2, 1]]}}, "run_times": ["r²SCAN relaxation, force constants and local modes, in VASP, in the small cell (96 atoms): 6,454 s on 16 vCPUs (Intel Xeon).", "r²SCAN relaxation, force constants and local modes, in VASP, in the main cell (160 atoms): 7,731 s on 16 vCPUs (AMD EPYC).", "r²SCAN relaxation and displacements, in VASP, in the small cell (96 atoms): 619 s on 16 vCPUs (AMD EPYC).", "HSE06 relaxation and displacements, in VASP, in the small cell (96 atoms): 1,841 s on 32 vCPUs (AMD EPYC).", "PBEsol relaxation and displacements, in VASP, in the small cell (96 atoms): 420 s on 16 vCPUs (AMD EPYC).", "RPBE relaxation and displacements, in VASP, in the small cell (96 atoms): 557 s on 16 vCPUs (AMD EPYC).", "r²SCAN single point at another spin, in VASP, in the small cell (96 atoms): 116 s on 16 vCPUs (AMD EPYC)."]}